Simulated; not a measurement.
{"property": "how strain changes a point defect's energies", "host": "wurtzite GaN", "formula": "GaN", "defect": "Be on a site of Ga paired with a vacancy of Ga", "symbol": "Be_Ga–v_Ga", "method": "Plane-wave PAW DFT, in a supercell of 300 sites with one k-point at Γ, Gaussian smearing of 0.01 eV and no symmetry, at 0 K and without vibrations, dispersion or spin–orbit coupling. Each charge starts from its own lowest site, structure and spin, which a search of many sites, rebonded shapes and random moves had found in r²SCAN and HSE06, without strain and with an older build. HSE06 relaxed the atoms to 0.005 eV/Å without strain, and to 0.01 at each strain of the series. DD-r²SCAN and r²SCAN each moved the atoms again, without strain. Each method has its own lattice and elastic constants, and its cutoff's middle is 510 eV in HSE06, 570 eV in DD-r²SCAN and 570 eV in r²SCAN. DD-r²SCAN is a dielectric-dependent global hybrid on r²SCAN, whose 18.4% of exact exchange is the inverse of r²SCAN's optical permittivity. G₀W₀ gives only the slope of the host's gap, on r²SCAN's orbitals and lattice and among 6×6×2 k-points, and warned that its gap or screening isn't converged. Each relaxed cell was searched for lower electronic states, with an open shell's net spin held. A strained one starts from the unstrained structure and magnetic order, so another form may come lower under strain. Dipoles come from the stress less the perfect supercell's, averaged over the defect's own symmetry. Charged formation energies have Kumagai and Oba's correction, with r²SCAN's static permittivity and its slope in the strain. Their dipoles take the band edge's own slope, in place of the program's estimated offset.", "known_error": "Against measurements, and as a share of their mean size, HSE06 missed the volumes of 12 dopants in Si, Ge, GaAs and diamond by 20% on average, the pressure shifts of 16 levels in Si, Ge, GaAs and InP by 19%, and the traceless dipoles of 6 defects in Si and diamond by 26%, with every clear sign right. Most of those levels' shifts are largely the band's own. No other host was checked, and so no oxide or nitride.", "definitions": "Strain and stress are positive in tension. The conventional cell's a lies along x and its b in the plane of x and y, and tensors are listed as xx, yy, zz, yz, xz and xy. The elastic dipole is minus the formation energy's slope in the strain, with the atoms' chemical potentials fixed. The relaxation volume is that energy's slope in the pressure, where 1 Å³ is 6.24 meV/GPa. It's the crystal's change of volume at a fixed number of sites. An atom's listed neighbours are only its nearest, and may leave out bonds that are over about a tenth longer. So these volumes and the series leave out the new site that a vacancy's atom may take elsewhere, which its formation volume and enthalpy would include. A charged defect's values depend on where its electrons go, and have the Fermi level tied to the valence band's top unless they name the conduction band. Where a strain splits either edge, dipoles and slopes take its mean, while the series takes the highest valence state and the lowest conduction one. Under biaxial strain the crystal is a film on the named plane with a free face, and under uniaxial stress a bar along the named direction with free sides, both by linear elasticity. Slopes are for the printed orientation under each equivalent plane or direction. The series takes at each sign the one that lowers the energy most, as if the defect could turn. Each charge is oriented and turned by itself, so the difference of two charges' printed slopes needn't be a level's. The values hold only for the printed form and its copies under the host's symmetry. Any form on an unlike site or along an unlike bond (basal instead of along c, or the reverse) wasn't strained, though it can lie close in energy and have slopes of the other sign.", "notes": ["At the charge -1: Another spin lay close in the search, so the spin is uncertain.", "At the charge -3: In the search this pair lay above its separated parts at every Fermi level, so it isn't bound, and would last only while they can't move.", "By the search it can also take the charge -4, 0, +1 and +2, at which it wasn't strained."], "host_crystal": {"space_group": "P6_3mc", "a_b_c_Å": {"HSE06": [3.185, 3.185, 5.178], "DD-r²SCAN": [3.171, 3.171, 5.157], "r²SCAN": [3.184, 3.184, 5.184]}, "volume_per_atom_Å3": {"HSE06": 11.37, "DD-r²SCAN": 11.23, "r²SCAN": 11.38}, "bulk_modulus_GPa": {"HSE06": 199, "DD-r²SCAN": 209, "r²SCAN": 196}, "elastic_constants_in_HSE06_GPa": {"C11": 368, "C12": 134, "C13": 96, "C33": 402, "C44": 101, "C66": 117}, "band_gap_eV": {"HSE06": 3.22, "DD-r²SCAN": 3.81, "r²SCAN": 2.37}, "gap_under_pressure_meV_per_GPa": {"HSE06": 38.6, "DD-r²SCAN": 37.6, "r²SCAN": 35.7, "G₀W₀": 46.2}, "dipole_to_add_per_unit_charge_for_the_conduction_band_in_HSE06_eV": [5.9, 5.9, 11.2, 0.0, 0.0, 0.0]}, "states": [{"charge": -1, "net_spin_μB": 3, "structure_in_HSE06": {"point_group_within_0.04_Å": "1", "in_words": "One Be has 4 N at 1.76 to 1.82 Å, and lies on a site of Ga, which in the perfect crystal has 4 neighbours at a mean 1.95 Å. A site of Ga, which in the perfect crystal has 4 neighbours at a mean 1.95 Å, is empty, with 1 N at 2.02 Å and 3 N at 2.18 to 2.28 Å from its middle. The host's other largest moves are N by 0.37 Å. The largest moments, in μB, are 0.75 on N, 0.72 on N, 0.72 on N and 0.19 on N.", "nearest_atoms_Å": ["Be -0.80 -1.41 0.01", "N -1.01 0.20 -0.67", "N 0.69 -2.23 -0.61", "N -0.79 -1.37 1.83", "N -2.30 -2.23 -0.61", "N 0.81 3.33 -0.65", "N 2.59 0.38 -0.72", "N 0.80 1.41 2.18"]}, "Bader_charges_and_volumes_in_HSE06": "Be +1.72 e and 1.7 Å³; the perfect host's Ga +1.69 e and 9.1 Å³; the perfect host's N -1.69 e and 13.7 Å³", "elastic_dipole_eV": {"HSE06": [-5.0, -4.3, -3.1, 0.7, 0.4, 1.4], "DD-r²SCAN": [-5.2, -4.4, -3.1, 0.6, 0.3, 1.4], "r²SCAN": [-6.1, -5.9, -4.3, 0.4, 0.5, 1.5]}, "relaxation_volume_Å3": {"HSE06": -3.3, "DD-r²SCAN": -3.2, "r²SCAN": -4.4}, "relaxation_volume_with_the_Fermi_level_at_the_conduction_band_Å3": {"HSE06": -9.5, "DD-r²SCAN": -9.3, "r²SCAN": -10.1}, "slopes_of_the_formation_energy": {"meV_per_%_of_biaxial_strain": {"(0 0 1)": {"HSE06": 78, "DD-r²SCAN": 81, "r²SCAN": 100}}, "meV_per_%_of_strain_under_uniaxial_stress": {"[1 0 0]": {"HSE06": 31, "DD-r²SCAN": 33, "r²SCAN": 35}, "[1 1 0]": {"HSE06": 8, "DD-r²SCAN": 9, "r²SCAN": 16}, "[0 1 0]": {"HSE06": 41, "DD-r²SCAN": 41, "r²SCAN": 50}}}}, {"charge": -2, "net_spin_μB": 2, "structure_in_HSE06": {"point_group_within_0.04_Å": "1", "in_words": "One Be has 4 N at 1.75 to 1.83 Å, and lies on a site of Ga, which in the perfect crystal has 4 neighbours at a mean 1.95 Å. A site of Ga, which in the perfect crystal has 4 neighbours at a mean 1.95 Å, is empty, with 4 N at 2.08 to 2.29 Å from its middle. The host's other largest moves are N by 0.38 Å. The largest moments, in μB, are 0.76 on N and 0.74 on N.", "nearest_atoms_Å": ["Be -0.80 -1.41 0.01", "N -1.02 0.19 -0.68", "N -0.80 -1.37 1.82", "N 0.69 -2.23 -0.61", "N -2.31 -2.23 -0.62", "N 0.81 1.39 2.06", "N 0.81 3.38 -0.71", "N 2.60 0.37 -0.73"]}, "Bader_charges_and_volumes_in_HSE06": "Be +1.72 e and 1.7 Å³", "elastic_dipole_eV": {"HSE06": [-6.1, -4.8, -0.1, -0.5, 0.4, 1.4], "DD-r²SCAN": [-6.5, -5.2, -0.2, -0.6, 0.4, 1.4], "r²SCAN": [-7.7, -6.6, -1.1, -0.7, 0.5, 1.4]}, "relaxation_volume_Å3": {"HSE06": -2.9, "DD-r²SCAN": -3.0, "r²SCAN": -4.2}, "relaxation_volume_with_the_Fermi_level_at_the_conduction_band_Å3": {"HSE06": -15.3, "DD-r²SCAN": -15.1, "r²SCAN": -15.6}, "slopes_of_the_formation_energy": {"meV_per_%_of_biaxial_strain": {"(0 0 1)": {"HSE06": 108, "DD-r²SCAN": 116, "r²SCAN": 138}}, "meV_per_%_of_strain_under_uniaxial_stress": {"[1 0 0]": {"HSE06": 45, "DD-r²SCAN": 48, "r²SCAN": 54}, "[1 1 0]": {"HSE06": 17, "DD-r²SCAN": 19, "r²SCAN": 27}, "[0 1 0]": {"HSE06": 48, "DD-r²SCAN": 50, "r²SCAN": 59}}}}, {"charge": -3, "net_spin_μB": 1, "structure_in_HSE06": {"point_group_within_0.04_Å": "1", "in_words": "One Be has 4 N at 1.75 to 1.84 Å, and lies on a site of Ga, which in the perfect crystal has 4 neighbours at a mean 1.95 Å. A site of Ga, which in the perfect crystal has 4 neighbours at a mean 1.95 Å, is empty, with 3 N at 2.12 to 2.14 Å and 1 N at 2.30 Å from its middle. The host's other largest moves are N by 0.39 Å. The largest moments, in μB, are 0.76 on N.", "nearest_atoms_Å": ["Be -0.80 -1.41 0.01", "N -1.03 0.18 -0.68", "N 0.69 -2.23 -0.61", "N -0.80 -1.37 1.83", "N -2.31 -2.23 -0.61", "N 2.53 0.40 -0.71", "N 0.79 3.42 -0.71", "N 0.78 1.41 2.13"]}, "Bader_charges_and_volumes_in_HSE06": "Be +1.72 e and 1.7 Å³", "elastic_dipole_eV": {"HSE06": [-5.4, -3.5, 2.0, 0.0, -0.1, 0.5], "DD-r²SCAN": [-5.9, -3.9, 1.9, 0.0, -0.1, 0.4], "r²SCAN": [-7.2, -5.2, 1.3, 0.0, -0.1, 0.3]}, "relaxation_volume_Å3": {"HSE06": -1.8, "DD-r²SCAN": -2.0, "r²SCAN": -3.0}, "relaxation_volume_with_the_Fermi_level_at_the_conduction_band_Å3": {"HSE06": -20.4, "DD-r²SCAN": -20.1, "r²SCAN": -20.2}, "slopes_of_the_formation_energy": {"meV_per_%_of_biaxial_strain": {"(0 0 1)": {"HSE06": 98, "DD-r²SCAN": 107, "r²SCAN": 130}}, "meV_per_%_of_strain_under_uniaxial_stress": {"[1 0 0]": {"HSE06": 46, "DD-r²SCAN": 50, "r²SCAN": 57}, "[1 1 0]": {"HSE06": 22, "DD-r²SCAN": 24, "r²SCAN": 34}, "[0 1 0]": {"HSE06": 32, "DD-r²SCAN": 34, "r²SCAN": 41}}}}], "levels": [{"transition": "(-1/-2)", "above_the_valence_band_eV": {"HSE06": 1.74, "DD-r²SCAN": 2.03, "r²SCAN": 1.29}, "growth_of_its_distance_from_the_valence_band_meV_per_GPa": {"HSE06": 2, "DD-r²SCAN": 1, "r²SCAN": 2}, "growth_of_its_distance_from_the_conduction_band_meV_per_GPa": {"HSE06": 36, "DD-r²SCAN": 36, "r²SCAN": 34}}, {"transition": "(-2/-3)", "above_the_valence_band_eV": {"HSE06": 2.2, "DD-r²SCAN": 2.51, "r²SCAN": 1.73}, "growth_of_its_distance_from_the_valence_band_meV_per_GPa": {"HSE06": 7, "DD-r²SCAN": 6, "r²SCAN": 7}, "growth_of_its_distance_from_the_conduction_band_meV_per_GPa": {"HSE06": 32, "DD-r²SCAN": 31, "r²SCAN": 28}}], "agreement_of_the_methods": "Each of the defect's volumes and slopes has 3 methods. Of the 21 that aren't close to zero, they agree on every sign, and their range is a median 19% of the largest size. They agree on the order of the charges' volumes.", "series_in_HSE06": {"hydrostatic_pressure": {"volume_change_%": [-1.5, 0.0, 1.5], "pressure_GPa": [3.09, 0.0, -2.88], "band_gap_eV": [3.341, 3.225, 3.11], "charge_-1": {"change_in_formation_energy_meV": [-74, 0, 49], "mean_distance_from_Be_to_its_4_nearest_N_Å": [1.788, 1.802, 1.815], "mean_distance_from_an_empty_site_of_Ga_to_its_neighbours_Å": [2.134, 2.168, 2.201]}, "charge_-2": {"change_in_formation_energy_meV": [-68, 0, 43], "mean_distance_from_Be_to_its_4_nearest_N_Å": [1.789, 1.802, 1.815], "mean_distance_from_an_empty_site_of_Ga_to_its_neighbours_Å": [2.131, 2.164, 2.197]}, "charge_-3": {"change_in_formation_energy_meV": [-48, 0, 24], "mean_distance_from_Be_to_its_4_nearest_N_Å": [1.79, 1.803, 1.817], "mean_distance_from_an_empty_site_of_Ga_to_its_neighbours_Å": [2.139, 2.172, 2.204]}, "(-1/-2)_above_the_valence_band_eV": [1.75, 1.743, 1.737], "(-2/-3)_above_the_valence_band_eV": [2.222, 2.203, 2.183]}, "biaxial_strain_on_(0 0 1)": {"strain_%": [-2.0, -1.0, 0.0, 1.0, 2.0], "stress_GPa": [-9.77, -4.71, 0.0, 4.37, 8.4], "volume_change_per_unit_strain": 1.52, "band_gap_eV": [3.321, 3.282, 3.225, 3.094, 2.944], "rise_of_the_valence_top_beyond_its_mean_slope_meV": [15, 4, 0, 62, 137], "charge_-1": {"change_in_formation_energy_meV": [-262, -104, 0, -5, -62], "mean_distance_from_Be_to_its_4_nearest_N_Å": [1.778, 1.79, 1.802, 1.814, 1.827], "mean_distance_from_an_empty_site_of_Ga_to_its_neighbours_Å": [2.1, 2.134, 2.168, 2.201, 2.233]}, "charge_-2": {"change_in_formation_energy_meV": [-343, -140, 0, -37, -142], "mean_distance_from_Be_to_its_4_nearest_N_Å": [1.778, 1.79, 1.802, 1.815, 1.828], "mean_distance_from_an_empty_site_of_Ga_to_its_neighbours_Å": [2.089, 2.127, 2.164, 2.202, 2.238]}, "charge_-3": {"change_in_formation_energy_meV": [-331, -132, 0, -108, -298], "mean_distance_from_Be_to_its_4_nearest_N_Å": [1.78, 1.791, 1.803, 1.816, 1.829], "mean_distance_from_an_empty_site_of_Ga_to_its_neighbours_Å": [2.098, 2.135, 2.172, 2.21, 2.249]}, "(-1/-2)_above_the_valence_band_eV": [1.662, 1.708, 1.743, 1.711, 1.663], "(-2/-3)_above_the_valence_band_eV": [2.214, 2.21, 2.203, 2.131, 2.047]}, "uniaxial_stress_along_[1 0 0]_unless_another_is_named": {"strain_%": [-1.0, 0.0, 1.0], "stress_GPa": [-3.15, 0.0, 3.02], "volume_change_per_unit_strain": 0.52, "band_gap_eV": [3.206, 3.225, 3.166], "rise_of_the_valence_top_beyond_its_mean_slope_meV": [39, 0, 36], "charge_-1": {"direction": ["[0 1 0]", null, "[1 1 0]"], "change_in_formation_energy_meV": [-88, 0, -34], "mean_distance_from_Be_to_its_4_nearest_N_Å": [1.797, 1.802, 1.804], "mean_distance_from_an_empty_site_of_Ga_to_its_neighbours_Å": [2.157, 2.168, 2.179]}, "charge_-2": {"direction": ["[0 1 0]", null, "[1 1 0]"], "change_in_formation_energy_meV": [-134, 0, -60], "mean_distance_from_Be_to_its_4_nearest_N_Å": [1.797, 1.802, 1.804], "mean_distance_from_an_empty_site_of_Ga_to_its_neighbours_Å": [2.153, 2.164, 2.177]}, "charge_-3": {"direction": ["[1 0 0]", null, "[1 1 0]"], "change_in_formation_energy_meV": [-171, 0, -92], "mean_distance_from_Be_to_its_4_nearest_N_Å": [1.799, 1.803, 1.806], "mean_distance_from_an_empty_site_of_Ga_to_its_neighbours_Å": [2.159, 2.172, 2.187]}, "(-1/-2)_above_the_valence_band_eV": [1.697, 1.743, 1.717], "(-2/-3)_above_the_valence_band_eV": [2.166, 2.203, 2.172]}}, "run_times": ["HSE06 relaxation and search for lower states of the perfect supercell, in the DFT code (300 atoms): 44 s on one H100.", "HSE06 relaxation and search for lower states, in the DFT code, 3 runs (299 atoms): 51 to 66 s each on one H100.", "HSE06 relaxations and searches for lower states under strain of the perfect supercell, in the DFT code, 5 runs (300 atoms): 83 to 145 s each on one H200.", "HSE06 relaxations and searches for lower states under strain, in the DFT code, 3 runs (299 atoms): 328 to 350 s each on one H100.", "DD-r²SCAN relaxation and search for lower states of the perfect supercell, in the DFT code (300 atoms): 58 s on one H200.", "DD-r²SCAN relaxation and search for lower states, in the DFT code, 3 runs (299 atoms): 63 to 92 s each on one H100.", "r²SCAN relaxation and search for lower states of the perfect supercell, in the DFT code (300 atoms): 103 s on 32 vCPUs (AMD EPYC).", "r²SCAN relaxation and search for lower states, in the DFT code, 3 runs (299 atoms): 225 to 711 s each on 32 vCPUs (AMD EPYC 9755, Intel Xeon 6975P-C)."]}